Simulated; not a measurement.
{"formula": "Zr4RuBi2", "space_group": "I4/mcm", "property": "plasma frequency and Fermi velocity", "method": {"name": "r²SCAN", "program": "The DFT code and BoltzTraP2 26.3.1", "known_error": "In our tests on 28 metals, its plasma frequencies missed the measured ones by 13% in the median and were mostly too high, most of all in the magnets Fe and FeSn, at 1.7 and 2.6 times the measured."}, "notes": ["BoltzTraP2 interpolated the bands from 210 irreducible k-points. The sums over the Fermi surface are at 300 K, without spin–orbit coupling. The plasma frequency is Drude's, unscreened. All electrons are taken to have one mean free path λ, which isn't calculated. Correlations that make electrons heavier are left out.", "These are the figures of the magnetic order that is given, and can change much with that order."], "caution": "The crystal's structure or ground state is in some doubt; see the notes after the results.", "values": {"plasma_frequency_eV": 1.96, "rms_fermi_velocity_1e5_m_per_s": 2.03, "resistivity_times_mean_free_path_1e-16_ohm_m2": 31.7, "lowest_plasma_frequency_eV": 1.32, "highest_plasma_frequency_eV": 2.84, "resistivity_times_mean_free_path_along_best_axis_1e-16_ohm_m2": 15.9, "resistivity_times_mean_free_path_along_worst_axis_1e-16_ohm_m2": 63.1, "spin_polarisation_of_current_percent": 11}, "structure": {"cell": {"a": 11.136, "c": 5.462}, "sites": [["Zr", "16k", 0.0831, 0.2002, 0], ["Ru", "4a", 0, 0, 0.25], ["Bi", "8h", 0.1412, 0.6412, 0]], "relaxed_in": "r²SCAN", "starting_structure": "a guess, made by putting other elements into a structure that a learned potential had relaxed, and scaling its cell"}, "ground_state": {"method": "r²SCAN", "program": "dft", "energy_above_hull_meV_per_atom": 49, "magnetic_order": "ferromagnetic", "kind_of_order_is_decided_in_this_method": false}, "notes_on_the_results": {"notes": ["The plasma frequency is 1.32 eV in the ab plane and 2.84 along c, with a root mean square of 1.96.", "The resistivity times λ is 63.1 × 10⁻¹⁶ Ω m² in the ab plane and 15.9 along c, with a harmonic mean of 31.7.", "The mean plasma frequency is 1.46 eV for the majority spin and 1.31 eV for the minority spin, which add in squares. In these sums the two spins have 0.18 and 0.69 states per eV and atom, with root-mean-square velocities of 3.36 and 1.52 × 10⁵ m/s. With one relaxation time, the current's spin polarisation is 11%, in favour of the majority spin.", "The remaining notes are on the crystal's structure and ground state.", "The magnetic order is undecided, since the lowest states are too close to rank with confidence. DFT often gives a metal weak moments that the real one lacks, so this one's may not be real."]}, "run_times": {"this_property": ["r²SCAN single point with band energies, 5 runs (14 atoms, 320 k-points, spin-polarised): from 28 s (bands at 78 k-points) to 2.4 min (bands at 320 k-points) on 16 vCPUs, summing to 5.3 min.", "BoltzTraP2, band interpolation and Boltzmann transport, 3 runs (14 atoms): from 4 s (21 bands, 78 irreducible k-points) to 5 s (21 bands, 210 irreducible k-points) on 4 vCPUs (AMD EPYC), summing to 14 s.", "Together these used 85 vCPU-minutes."]}}